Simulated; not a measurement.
{"series": "Wet etching of Si(NH₂)₂(OH)–NHSiH₃ by HF₂⁻", "what_changes": "the number of explicit waters", "about": "These values are gathered from the members' own records, and the series may have further members that aren't given here. A pair of members is compared in the methods that have both. The methods disagree on it if two put it in opposite orders, each by more than any stated margin, and it's otherwise too close to tell if one is within that margin. Signs are counted likewise. A percentage is null where the mean size is within the margin. Agreement between methods doesn't show that they're right.", "quantities": [{"quantity": "the free-energy barrier at 25 °C, in kJ/mol, as the largest rise from the separate reactants, their complex or an intermediate", "methods_and_checks": ["Each cluster is a free molecule, whose name gives the bond that breaks after a dash, or as atoms 1 and 2 of its SMILES, and one step's rate isn't a film's etch rate. The functionals' values are def2-TZVPD single points by PySCF 2.15.1, in SMD water unless another continuum is named, on B3LYP-D4's structures, which a learned potential proposed, and with B3LYP-D4's vibrations. Any CCSD(T) is Psi4 1.11's DLPNO, with MP2's correction to the basis limit and ωB97M-V's solvation. The separate reactants are the cluster alone, and the etchant with its waters, each at 1 mol/L but for water, which is pure. Every method's barrier is along the path whose top is the lowest found by ωB97M-V, though it may start from a minimum beside that path, and every method's highest free energy is on that same path, which needn't be the lowest by the other methods. These calculations missed their check against measurements. ωB97M-V's barriers are 13 kJ/mol (17%) off on average for molecules in water, and order 49 of 53 clearly different pairs rightly, but its differences are about as far off as the measured ones are large. Against films' etch rates it's 27 kJ/mol (30%) off for Si, Ge and their compounds, and 44 (54%) too low for metals' oxides. It orders only 24 of 35 clear pairs of films rightly, and wrongly makes nitride faster than silica in dilute HF, and Ge slower than Si in H₂O₂.", {"for": ["no further water molecules", "1 further water molecule"], "about": "The continuum alone hydrates a small ion too weakly, so with few waters the separate reactants lie too high, by tens of kJ/mol where there are none, and the levels above them are too low. The barrier can still be much higher, with so little water to carry a proton or hydrate the group that leaves."}]}, {"quantity": "the path's highest free energy above the separate reactants at 25 °C, in kJ/mol", "methods_and_checks": ["Each cluster is a free molecule, whose name gives the bond that breaks after a dash, or as atoms 1 and 2 of its SMILES, and one step's rate isn't a film's etch rate. The functionals' values are def2-TZVPD single points by PySCF 2.15.1, in SMD water unless another continuum is named, on B3LYP-D4's structures, which a learned potential proposed, and with B3LYP-D4's vibrations. Any CCSD(T) is Psi4 1.11's DLPNO, with MP2's correction to the basis limit and ωB97M-V's solvation. The separate reactants are the cluster alone, and the etchant with its waters, each at 1 mol/L but for water, which is pure. Every method's barrier is along the path whose top is the lowest found by ωB97M-V, though it may start from a minimum beside that path, and every method's highest free energy is on that same path, which needn't be the lowest by the other methods. These calculations missed their check against measurements. ωB97M-V's barriers are 13 kJ/mol (17%) off on average for molecules in water, and order 49 of 53 clearly different pairs rightly, but its differences are about as far off as the measured ones are large. Against films' etch rates it's 27 kJ/mol (30%) off for Si, Ge and their compounds, and 44 (54%) too low for metals' oxides. It orders only 24 of 35 clear pairs of films rightly, and wrongly makes nitride faster than silica in dilute HF, and Ge slower than Si in H₂O₂.", {"for": ["no further water molecules", "1 further water molecule"], "about": "The continuum alone hydrates a small ion too weakly, so with few waters the separate reactants lie too high, by tens of kJ/mol where there are none, and the levels above them are too low. The barrier can still be much higher, with so little water to carry a proton or hydrate the group that leaves."}], "members": [{"member": "no further water molecules", "ωB97M-V": 58.8, "PBE0-D3(BJ)": 65.2, "r²SCAN-D4": 55.4, "LC-ωPBE-D3(BJ)": 67.9, "CCSD(T)": 64.8, "ωB97M-V in C-PCM": 63.4}, {"member": "1 further water molecule", "ωB97M-V": 53.6, "PBE0-D3(BJ)": 56.4, "r²SCAN-D4": 46.3, "LC-ωPBE-D3(BJ)": 56.5, "CCSD(T)": 59.6, "ωB97M-V in C-PCM": 69.0}, {"member": "2 further water molecules", "ωB97M-V": 52.3, "PBE0-D3(BJ)": 57.2, "r²SCAN-D4": 45.8, "LC-ωPBE-D3(BJ)": 61.6, "CCSD(T)": 61.1, "ωB97M-V in C-PCM": 58.9}, {"member": "3 further water molecules", "PBE0-D3(BJ)": 52.0, "r²SCAN-D4": 39.2, "LC-ωPBE-D3(BJ)": 58.7, "CCSD(T)": 65.4, "ωB97M-V in C-PCM": 61.1}, {"member": "4 further water molecules", "ωB97M-V": 46.8, "PBE0-D3(BJ)": 38.1, "r²SCAN-D4": 29.9, "LC-ωPBE-D3(BJ)": 42.7, "ωB97M-V in C-PCM": 53.1}, {"member": "6 further water molecules", "ωB97M-V": 38.4, "PBE0-D3(BJ)": 26.8, "r²SCAN-D4": 16.4, "LC-ωPBE-D3(BJ)": 29.1, "ωB97M-V in C-PCM": 50.2}]}]}